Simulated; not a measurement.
{"film": "amorphous In–Ga–Zn oxide (In:Ga:Zn = 5:1:3)", "defect": "one added Cl", "series": "Added Cl atoms in amorphous In–Ga–Zn oxide (In:Ga:Zn = 5:1:3), from site to site", "method": "Plane-wave PAW DFT in our DFT code, at the one k-point (¼, ¼, ¼) and at the film's own fixed lattice. r²SCAN found the structures, with the middle of a smooth cutoff at 330 eV in the searches and then at 540 eV. HSE06, DD-PBE0 and HISS are single points at those structures, at 510 eV. DD-PBE0 has 1/ε∞ = 0.255 of exact exchange, by the film's calculated ε∞, and HISS is a double range-separated hybrid. An even number of electrons was relaxed without spin, and then tested for a lower magnetic state in r²SCAN, but not in the hybrids. \"HSE06, relaxed\" is no single point, but has each structure converged again in HSE06. At each charge DFT relaxed starting structures about the site. Where a first round of those gave a form of the wanted sort, with an even number of electrons, a learned potential proposed more. The lowest form of that sort was taken, which needn't be the lowest in the cell. Where hops were searched, it then settled, step by step, into any lower minimum that it reaches with its charge kept, either over less than 0.2 eV or, if that minimum is no hop away, by a way no higher than its lowest hop. The film wasn't annealed about it. Only the ion Cl⁻ was searched, between the film's atoms or in the place of an O that it pushes out. The first starts lay within about 3.5 Å of the chosen O, and were followed wherever they relaxed to. A hop moves the defect by over 1.5 Å, or changes which anions are bonded to each other. It keeps its charge all the way, and in r²SCAN has a barrier back of at least 0.15 eV. Ways on which the charge leaves for a band weren't aimed at, and don't count. A move of under 2.5 Å counts only if the ion both loses a metal and gains one. Changing places with an O was hardly searched. A hop may only cross the void that it's in, and leaving that can take several times as much, so the lowest doesn't show how mobile it is. A hop's barrier is r²SCAN's highest saddle over the start, with no zero-point energy or correction for images. Where it has several, those within 0.1 eV of that one were tested too, and some lower ones, as where its prefactor is large. Its rate adds the waiting time over any of them that lengthens the wait by a quarter or more in some method. An untested one may still be the slowest. A rate is along that one way, and counts no time in any minimum but the start. A hop's end may fall further. A single hop may be undone, so these aren't the activation energies of diffusion. Climbing-image nudged elastic bands (NEBs) ran towards the likeliest neighbouring minima. A saddle was sought at each hump, and any that converged was relaxed down both sides, until saddles, or NEBs with no hump, joined the two ends, or a few rounds had run. The lowest hops found are given, with each sort of end in turn. Rates are from harmonic transition-state theory with quantum modes and no thermal expansion, times Skodje and Truhlar's tunnelling factor for a parabolic barrier. A prefactor is one saddle's rate divided by exp(−barrier/kT), so it includes the zero-point energy, which the barrier leaves out. Every method's rate has r²SCAN's prefactor, in which any other mode within 15 cm⁻¹ of zero counts as 15. The modes are the whole cell's, at the lower cutoff. Structures and charges are r²SCAN's. A way that was still unjoined after a few rounds of NEBs was dropped, unless those put it under every joined hop, in which case more were run. In, Ga and Zn count as bonded to O, F or N within 2.65, 2.35 and 2.5 Å, and to Cl within 0.35 more. Two anions are bonded within 2.1 Å, or 2.3 with Cl. A metal's count of O leaves out an added O₂. Its bond to O is broken or made if it passes that length by 0.15 Å on both sides.", "film's_making": "The film is modelled by 6 cubic, periodic and stoichiometric cells of 168 atoms, with no surface and no hydrogen of their own. A learned potential cooled each from a melt, at 10 K/ps from 1,900 to 700 K, at no pressure. 2 more of this film's cells were dropped for beginning to crystallise. r²SCAN relaxed the cells to zero pressure, though a cube keeps a shear stress of about 1 GPa, and aged them: it put a vacancy (neutral, and +2) or a proton at each O, or a hydride beside each metal atom, relaxed, undid that and relaxed again, and kept any form that was over 0.04 eV lower with no O–O or metal–metal bond. A wider search can still find lower ones. A sputtered or ALD film isn't made so, and its structure may differ.", "known_errors": "At 14 sites of seven such defects in two compositions, r²SCAN's search was repeated with about twice the starts and paths. Two, of F and Cl in an O's place, found lower starts and hadn't ended. Of the others' 14 lowest barriers, eight stayed within 0.05 eV, and six fell, by 3 to 23%, so a lower hop is often missed. Converged again in cells four times as large, in r²SCAN at the lower cutoff, 13 barriers moved by 0.06 eV (root mean square; 4% of their mean), and one of them by about 20%. Another, which moves 26 atoms, didn't converge there. At the same structures, 94 r²SCAN barriers, none of them O₂'s, differed in VASP by 0.05 eV (root mean square; 4% of their mean), and the oxide ion's by 9%. Against the RPA at the same structures, 131 barriers of F, Cl, N₂ and the oxide ion differed by 8% in r²SCAN, 4% in HSE06, 5% in DD-PBE0 and 14% in HISS (root mean squares, over their mean of 1.3 eV). These defects' prefactors weren't tested, and nor was the harmonic approximation.", "lab_check": "We know of no measured barrier or rate that is surely this defect's, so these values are unchecked.", "cell": {"atoms": "In40 Ga8 Zn24 O96", "side_Å": 12.97, "film's_density_g/cm³": 6.31}, "site": "cell 2, site 94, an O that was chosen at random, apart from its cell's others", "charges": [{"charge": "−1", "start": {"it_is": "a chloride ion", "its_anions": [{"atom": "Cl", "its_metals_(and_how_many_O_each_has)": "Zn at 2.24 Å (3 O), Zn at 2.62 Å (5 O), In at 2.64 Å (5 O)", "Bader_charge_e": -0.65}]}, "search": "21 relaxations at neighbouring places, 32 NEBs and 25 saddles, some of which may be the same", "hops": [{"hop": "Cl moves to another place", "its_move_Å": 2.93, "its_metals": {"kept": "Zn", "lost": "InZn", "gained": "InZn"}, "saddles_on_the_way": 2, "film's_change": {"furthest_move": "Cl by 2.93 Å", "move_over_0.5_Å": "1 Cl, 15 O, 4 In and 2 Zn", "bonds_broken": "6 In–O and 4 Zn–O", "bonds_made": "4 In–O and 8 Zn–O"}, "saddle": {"its_unstable_mode_moves_most": "O", "its_anions": [{"atom": "Cl", "its_metals_(and_how_many_O_each_has)": "Zn at 2.25 Å (4 O), Zn at 2.33 Å (5 O), Zn at 2.82 Å (4 O), In at 3.00 Å (5 O)", "Bader_charge_e": -0.64}], "moving_O's_metals": "In at 2.08 Å (5 O), In at 2.36 Å (6 O), In at 2.37 Å (6 O), Zn at 2.39 Å (5 O), In at 2.52 Å (6 O)", "atoms_within_3.5_Å_of_the_moving_O_xyz": "O 0.00 0.00 0.00; In 1.00 -1.82 -0.09; In -0.75 2.19 0.43; In -2.31 -0.50 0.09; Zn -0.57 -0.53 2.26; In -0.11 1.13 -2.25; O -2.00 1.22 -1.12; O -1.96 1.04 1.73; O -1.57 -2.40 -0.71; O 0.80 -1.96 2.12; O 0.59 2.95 -1.17; O -0.87 -0.57 -3.24; O -2.19 -1.69 1.99; O 0.83 -2.50 -2.17; O 0.50 2.80 1.96", "imaginary_wavenumber_cm⁻¹": 84}, "end": {"it_is": "a chloride ion", "its_anions": [{"atom": "Cl", "its_metals_(and_how_many_O_each_has)": "In at 2.49 Å (5 O), Zn at 2.62 Å (4 O), Zn at 2.65 Å (4 O)", "Bader_charge_e": -0.67}]}, "end_over_the_start_eV": {"r²SCAN": 1.04, "HSE06": 1.15, "DD-PBE0": 1.16, "HISS": 1.35, "HSE06, relaxed": 1.11}, "barrier_eV": {"r²SCAN": 1.36, "HSE06": 1.54, "DD-PBE0": 1.56, "HISS": 1.88, "HSE06, relaxed": 1.53}, "barrier's_range_across_methods": {"eV": 0.52, "percent_of_their_mean": 33}, "zero-point_change_eV": -0.12, "other_saddles_that_slow_it": [{"over_r²SCAN's_highest_eV": {"r²SCAN": -0.08, "HSE06": -0.11, "DD-PBE0": -0.12, "HISS": -0.18}, "imaginary_wavenumber_cm⁻¹": 31, "zero-point_change_eV": -0.12, "prefactor_THz": {"100 °C": 4200.0, "250 °C": 2800.0, "400 °C": 2400.0}}], "rates": {"100 °C": {"prefactor_THz": 10000.0, "log10_of_the_rate_per_second": {"r²SCAN": -2.4, "HSE06": -4.8, "DD-PBE0": -5.0, "HISS": -9.3, "HSE06, relaxed": -4.7}, "range_in_decades": 6.9}, "250 °C": {"prefactor_THz": 6700.0, "log10_of_the_rate_per_second": {"r²SCAN": 2.6, "HSE06": 0.9, "DD-PBE0": 0.8, "HISS": -2.3, "HSE06, relaxed": 1.0}, "range_in_decades": 4.9}, "400 °C": {"prefactor_THz": 5600.0, "log10_of_the_rate_per_second": {"r²SCAN": 5.4, "HSE06": 4.1, "DD-PBE0": 4.0, "HISS": 1.7, "HSE06, relaxed": 4.2}, "range_in_decades": 3.7}}, "notes": ["Its prefactor is unusually large, as the modes are much softer at the saddle. The harmonic rate may be too high.", "Its rates count the other saddle given too, while the barrier and the prefactor beside them are those of r²SCAN's highest alone. A height over it is from single points at both saddles, as the search left them, with spin tested only at a narrow gap. Relaxed HSE06 takes HSE06's.", "Much of the cell rearranges on the way, so its barrier and prefactor may depend strongly on the cell's size."]}, {"hop": "Cl moves to another place", "its_move_Å": 1.89, "its_metals": {"kept": "InZn", "lost": "Zn", "gained": "InZn"}, "saddles_on_the_way": 2, "film's_change": {"furthest_move": "O by 2.53 Å", "move_over_0.5_Å": "9 O, 1 Cl, 5 Zn and 3 In", "bonds_broken": "5 In–O and 7 Zn–O", "bonds_made": "5 In–O and 6 Zn–O"}, "saddle": {"its_unstable_mode_moves_most": "O", "its_anions": [{"atom": "Cl", "its_metals_(and_how_many_O_each_has)": "Zn at 2.20 Å (3 O), In at 2.46 Å (6 O), Zn at 2.76 Å (4 O)", "Bader_charge_e": -0.63}], "moving_O's_metals": "Zn at 1.90 Å (4 O), In at 2.02 Å (6 O)", "atoms_within_3.5_Å_of_the_moving_O_xyz": "O 0.00 0.00 0.00; Zn -0.75 -0.88 1.51; In -0.55 -0.88 -1.73; Zn -2.24 1.18 -0.35; Cl 0.07 2.58 0.19; O 0.66 0.10 2.67; O -1.95 -1.92 -0.50; In 2.20 -1.06 1.57; O 0.51 -2.43 1.56; Zn 2.53 1.27 -0.86; Zn 0.71 1.93 2.19; O -1.65 1.12 -2.28; O 3.01 0.73 0.86; O 0.88 -0.03 -3.22; O 0.23 -2.98 -1.79; Zn -0.25 -3.47 0.15", "imaginary_wavenumber_cm⁻¹": 180}, "end": {"it_is": "a chloride ion", "its_anions": [{"atom": "Cl", "its_metals_(and_how_many_O_each_has)": "Zn at 2.23 Å (3 O), In at 2.47 Å (6 O), Zn at 2.63 Å (4 O), In at 2.95 Å (5 O)", "Bader_charge_e": -0.63}]}, "end_over_the_start_eV": {"r²SCAN": 0.2, "HSE06": 0.23, "DD-PBE0": 0.23, "HISS": 0.26, "HSE06, relaxed": 0.22}, "barrier_eV": {"r²SCAN": 1.52, "HSE06": 1.59, "DD-PBE0": 1.6, "HISS": 1.79, "HSE06, relaxed": 1.59}, "barrier's_range_across_methods": {"eV": 0.27, "percent_of_their_mean": 17}, "zero-point_change_eV": -0.06, "rates": {"100 °C": {"prefactor_THz": 170.0, "log10_of_the_rate_per_second": {"r²SCAN": -6.3, "HSE06": -7.2, "DD-PBE0": -7.3, "HISS": -9.9, "HSE06, relaxed": -7.3}, "range_in_decades": 3.6}, "250 °C": {"prefactor_THz": 140.0, "log10_of_the_rate_per_second": {"r²SCAN": -0.5, "HSE06": -1.1, "DD-PBE0": -1.2, "HISS": -3.1, "HSE06, relaxed": -1.2}, "range_in_decades": 2.6}, "400 °C": {"prefactor_THz": 130.0, "log10_of_the_rate_per_second": {"r²SCAN": 2.8, "HSE06": 2.2, "DD-PBE0": 2.2, "HISS": 0.7, "HSE06, relaxed": 2.2}, "range_in_decades": 2.0}}, "notes": ["Much of the cell rearranges on the way, so its barrier and prefactor may depend strongly on the cell's size."]}]}], "note_on_the_runs": "A run of rough relaxations has up to four, with the time of all and the steps of the longest.", "run_times": ["rough r²SCAN relaxations of a search, in our DFT code, 6 runs (169 atoms): 476 to 886 s each on 4 vCPUs (AMD EPYC, Intel Xeon).", "rough r²SCAN bands, with their saddles and descents, in our DFT code, 32 runs (169 atoms): 239 to 4,462 s each on 4 vCPUs (AMD EPYC, AMD EPYC 9755, Intel Xeon).", "r²SCAN saddle search and single point, in our DFT code, 2 runs (169 atoms): 276 to 368 s each on 8 vCPUs (AMD EPYC 9755).", "single points in HSE06, DD-PBE0, HISS, with the search for lower states, in our DFT code, 4 runs (169 atoms): 40 to 53 s each on one H100.", "HSE06 saddle search and single point, in our DFT code, 2 runs (169 atoms): 29 to 31 s each on one H100.", "r²SCAN relaxation and single point, in our DFT code, 2 runs (169 atoms): 217 to 227 s each on 8 vCPUs (AMD EPYC 9755).", "HSE06 relaxation and single point, in our DFT code, 2 runs (169 atoms): 23 to 25 s each on one H100.", "the whole cell's rough r²SCAN force constants, by finite differences, in our DFT code, 3 runs (169 atoms): 10,886 to 17,203 s each on 4 vCPUs (AMD EPYC, AMD EPYC 9755).", "the whole cell's rough r²SCAN force constants, by finite differences, in our DFT code (169 atoms): 216 s on one H100.", "single points in r²SCAN, HSE06, DD-PBE0, HISS, with the search for lower states, in our DFT code, 2 runs (169 atoms): 49 to 51 s each on one H100."]}